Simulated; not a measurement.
{"formula": "BiRh(SeO3)3", "space_group": "P2_12_12_1", "property": "effective masses", "method": {"name": "r²SCAN without spin–orbit coupling or phonons, as the bare bands' conductivity masses, averaged over each edge's carriers at 300 K", "program": "The DFT code and BoltzTraP2 26.3.1"}, "notes": ["A carrier's mass is the harmonic mean over directions.", "The distance to the next band is the least at one k-point, among the states within 0.1 eV of the edge.", "A density-of-states mass gives the effective density of states at 300 K, and can lie under the conductivity mass where a band isn't parabolic.", "Spin–orbit coupling on its heavy atoms can change the masses markedly.", "Coordinates of k are in the reciprocal axes of the conventional cell.", "The remaining notes are on the crystal's structure and ground state.", "In our tests on compounds of Rh, Ir, Pd, Pt or Au with oxygen or a halogen, the gap in r²SCAN was typically 30 to 50% narrower than HSE06's, which may itself be too wide.", "With spin–orbit coupling a gap in r²SCAN is usually too narrow, so it needn't be nearer the real one than the gap without."], "caution": "Some of these results are doubtful; see the notes after them.", "structure": {"cell": {"a": 7.568, "b": 8.69, "c": 12.748}, "sites": [["Bi", "4a", 0.2213, 0.2038, 0.4721], ["Rh", "4a", 0.2478, 0.7761, 0.6722], ["Se", "4a", 0.0655, 0.4499, 0.6784], ["Se", "4a", 0.0693, 0.9033, 0.2253], ["Se", "4a", 0.0887, 0.4054, 0.9555], ["O", "4a", 0.0317, 0.6427, 0.6717], ["O", "4a", 0.0405, 0.0788, 0.1679], ["O", "4a", 0.0419, 0.3947, 0.5483], ["O", "4a", 0.0817, 0.6042, 0.9532], ["O", "4a", 0.1292, 0.3873, 0.0859], ["O", "4a", 0.1382, 0.8868, 0.5465], ["O", "4a", 0.1452, 0.3393, 0.2967], ["O", "4a", 0.1507, 0.9104, 0.7878], ["O", "4a", 0.1748, 0.7947, 0.1325]], "relaxed_in": "r²SCAN", "starting_structure": "a guess, made by putting other elements into another crystal's structure, and relaxing or resizing it with learned potentials"}, "values": {"electron_mass_mₑ": 1.2, "electron_masses_by_direction_mₑ": {"along c": 1.0, "along b": 1.2, "along a": 1.5}, "electron_density_of_states_mass_mₑ": 1.8, "effective_density_of_conduction_states_at_300_K_per_cm3": 6e+19, "conduction_bottom_at": "near k = (0.24, 0, 0)", "distance_to_the_next_conduction_band_eV": 0.09, "hole_mass_mₑ": 17, "hole_masses_by_direction_mₑ": {"along b": 11, "along c": 21, "along a": 26}, "hole_density_of_states_mass_mₑ": 13, "effective_density_of_valence_states_at_300_K_per_cm3": 1.2e+21, "valence_top_at": "zone-boundary point k = (0, 0, 0.5)", "distance_to_the_next_valence_band_eV": 0.0}, "ground_state": {"method": "r²SCAN", "program": "dft", "energy_above_hull_meV_per_atom": 0, "magnetic_order": "none"}, "notes_on_the_results": {"notes": ["Two bands meet at the valence top, to within 5 meV.", "The remaining notes are on the crystal's structure and ground state.", "The ground state's band edges weren't searched for again with spin–orbit coupling, so its gap with that may be too wide."], "on_the_method": {"known_error": "We have no test on bands as narrow as its holes', whose masses depend strongly on the functional, and whose real carriers often hop as small polarons."}}, "run_times": {"this_property": ["r²SCAN single point with band energies, 7 runs (56 atoms, 18 k-points): from 21 s (bands at 2 k-points) to 7.7 min (bands at 320 k-points) on 16 vCPUs (AMD EPYC), summing to 27 min.", "BoltzTraP2, band interpolation and Boltzmann transport (56 atoms, 14 bands, 423 irreducible k-points): 8 s on 4 vCPUs (Intel Xeon).", "Together these used 7.1 vCPU-hours."]}}